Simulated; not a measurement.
{"series": "Wet etching by OH⁻, with 2 further water molecules: M(OH)₃–OM(OH)₃", "what_changes": "the element M", "about": "These values are gathered from the members' own records, and the series may have further members that aren't given here. A pair of members is compared in the methods that have both. The methods disagree on it if two put it in opposite orders, each by more than any stated margin, and it's otherwise too close to tell if one is within that margin. Signs are counted likewise. A percentage is null where the mean size is within the margin. Agreement between methods doesn't show that they're right.", "quantities": [{"quantity": "the free-energy barrier at 25 °C, in kJ/mol, as the largest rise from the separate reactants, their complex or an intermediate", "methods_and_checks": ["Each cluster is a free molecule, whose name gives the bond that breaks after a dash, or as atoms 1 and 2 of its SMILES, and one step's rate isn't a film's etch rate. The functionals' values are def2-TZVPD single points by PySCF 2.15.1, in SMD water unless another continuum is named, on B3LYP-D4's structures, which a learned potential proposed, and with B3LYP-D4's vibrations. Any CCSD(T) is Psi4 1.11's DLPNO, with MP2's correction to the basis limit and ωB97M-V's solvation. The separate reactants are the cluster alone, and the etchant with its waters, each at 1 mol/L but for water, which is pure. Every method's barrier is along the path whose top is the lowest found by ωB97M-V, though it may start from a minimum beside that path, and every method's highest free energy is on that same path, which needn't be the lowest by the other methods. These calculations missed their check against measurements. ωB97M-V's barriers are 13 kJ/mol (17%) off on average for molecules in water, and order 49 of 53 clearly different pairs rightly, but its differences are about as far off as the measured ones are large. Against films' etch rates it's 27 kJ/mol (30%) off for Si, Ge and their compounds, and 44 (54%) too low for metals' oxides. It orders only 24 of 35 clear pairs of films rightly, and wrongly makes nitride faster than silica in dilute HF, and Ge slower than Si in H₂O₂.", "Water's own path also runs in such a bath, so a barrier above water's doesn't mean that this etchant slows the step.", {"for": ["Sn(OH)₃–OSn(OH)₃", "Ti(OH)₃–OTi(OH)₃", "Zr(OH)₃–OZr(OH)₃", "Hf(OH)₃–OHf(OH)₃"], "about": "A metal starts with at most four neighbours here, fewer than it has in many solids, and so may react far more easily than its film. Its levels include its uptake of water, which is taken to be fast, so they aren't like for like with a nonmetal's. It can take up only the case's own few waters, which it shares with any second metal, so it may still have too few."}], "members": [{"member": "Si(OH)₃–OSi(OH)₃", "note": "Associative.", "ωB97M-V": 44.0, "PBE0-D3(BJ)": 48.2, "r²SCAN-D4": 47.2, "LC-ωPBE-D3(BJ)": 43.2, "CCSD(T)": 47.8, "ωB97M-V in C-PCM": 44.8}, {"member": "Ge(OH)₃–OGe(OH)₃", "note": "Associative.", "ωB97M-V": 33.2, "PBE0-D3(BJ)": 31.2, "r²SCAN-D4": 30.7, "LC-ωPBE-D3(BJ)": 31.9, "ωB97M-V in C-PCM": 33.3}, {"member": "Sn(OH)₃–OSn(OH)₃", "note": "Hydrolysis.", "ωB97M-V": 48.1, "PBE0-D3(BJ)": 42.8, "r²SCAN-D4": 45.2, "LC-ωPBE-D3(BJ)": 47.7, "ωB97M-V in C-PCM": 49.6}, {"member": "Ti(OH)₃–OTi(OH)₃", "note": "Hydrolysis.", "ωB97M-V": 37.1, "PBE0-D3(BJ)": 44.0, "r²SCAN-D4": 44.1, "LC-ωPBE-D3(BJ)": 36.1, "ωB97M-V in C-PCM": 39.9}, {"member": "Zr(OH)₃–OZr(OH)₃", "note": "Hydrolysis.", "ωB97M-V": 47.6, "PBE0-D3(BJ)": 40.8, "r²SCAN-D4": 41.9, "LC-ωPBE-D3(BJ)": 47.4, "ωB97M-V in C-PCM": 68.9}, {"member": "Hf(OH)₃–OHf(OH)₃", "note": "Hydrolysis.", "ωB97M-V": 57.2, "PBE0-D3(BJ)": 50.2, "r²SCAN-D4": 50.5, "LC-ωPBE-D3(BJ)": 57.4, "ωB97M-V in C-PCM": 78.7}], "agreement": {"margin": 4.0, "all methods": {"on_each_member's_sign": {"agree": 6, "disagree": 0}, "on_each_pair's_order": {"agree": 7, "disagree": 2, "too_close_to_tell": 6}}, "PBE0-D3(BJ) against ωB97M-V": {"on_each_member's_sign": {"agree": 6, "disagree": 0}, "on_each_pair's_order": {"agree": 8, "disagree": 1, "too_close_to_tell": 6}, "mean_difference": -1.67, "mean_absolute_difference_as_percent_of_the_mean_size": 12.1, "mean_absolute_difference_in_changes_between_members_as_percent_of_their_mean_size": 67.6}, "r²SCAN-D4 against ωB97M-V": {"on_each_member's_sign": {"agree": 6, "disagree": 0}, "on_each_pair's_order": {"agree": 7, "disagree": 0, "too_close_to_tell": 8}, "mean_difference": -1.27, "mean_absolute_difference_as_percent_of_the_mean_size": 10.5, "mean_absolute_difference_in_changes_between_members_as_percent_of_their_mean_size": 61.0}, "LC-ωPBE-D3(BJ) against ωB97M-V": {"on_each_member's_sign": {"agree": 6, "disagree": 0}, "on_each_pair's_order": {"agree": 12, "disagree": 0, "too_close_to_tell": 3}, "mean_difference": -0.583, "mean_absolute_difference_as_percent_of_the_mean_size": 1.5, "mean_absolute_difference_in_changes_between_members_as_percent_of_their_mean_size": 6.6}, "ωB97M-V in C-PCM against ωB97M-V": {"on_each_member's_sign": {"agree": 6, "disagree": 0}, "on_each_pair's_order": {"agree": 12, "disagree": 0, "too_close_to_tell": 3}, "mean_difference": 8.0, "mean_absolute_difference_as_percent_of_the_mean_size": 18.0, "mean_absolute_difference_in_changes_between_members_as_percent_of_their_mean_size": 108.4}}}, {"quantity": "the path's highest free energy above the separate reactants at 25 °C, in kJ/mol", "methods_and_checks": ["Each cluster is a free molecule, whose name gives the bond that breaks after a dash, or as atoms 1 and 2 of its SMILES, and one step's rate isn't a film's etch rate. The functionals' values are def2-TZVPD single points by PySCF 2.15.1, in SMD water unless another continuum is named, on B3LYP-D4's structures, which a learned potential proposed, and with B3LYP-D4's vibrations. Any CCSD(T) is Psi4 1.11's DLPNO, with MP2's correction to the basis limit and ωB97M-V's solvation. The separate reactants are the cluster alone, and the etchant with its waters, each at 1 mol/L but for water, which is pure. Every method's barrier is along the path whose top is the lowest found by ωB97M-V, though it may start from a minimum beside that path, and every method's highest free energy is on that same path, which needn't be the lowest by the other methods. These calculations missed their check against measurements. ωB97M-V's barriers are 13 kJ/mol (17%) off on average for molecules in water, and order 49 of 53 clearly different pairs rightly, but its differences are about as far off as the measured ones are large. Against films' etch rates it's 27 kJ/mol (30%) off for Si, Ge and their compounds, and 44 (54%) too low for metals' oxides. It orders only 24 of 35 clear pairs of films rightly, and wrongly makes nitride faster than silica in dilute HF, and Ge slower than Si in H₂O₂.", "Water's own path also runs in such a bath, so a barrier above water's doesn't mean that this etchant slows the step.", {"for": ["Sn(OH)₃–OSn(OH)₃", "Ti(OH)₃–OTi(OH)₃", "Zr(OH)₃–OZr(OH)₃", "Hf(OH)₃–OHf(OH)₃"], "about": "A metal starts with at most four neighbours here, fewer than it has in many solids, and so may react far more easily than its film. Its levels include its uptake of water, which is taken to be fast, so they aren't like for like with a nonmetal's. It can take up only the case's own few waters, which it shares with any second metal, so it may still have too few."}], "members": [{"member": "Si(OH)₃–OSi(OH)₃", "ωB97M-V": 6.1, "PBE0-D3(BJ)": 5.4, "r²SCAN-D4": 0.9, "LC-ωPBE-D3(BJ)": 9.7, "CCSD(T)": 11.1, "ωB97M-V in C-PCM": -3.1}, {"member": "Ge(OH)₃–OGe(OH)₃", "ωB97M-V": -11.0, "PBE0-D3(BJ)": -8.3, "r²SCAN-D4": -18.4, "LC-ωPBE-D3(BJ)": -2.4, "ωB97M-V in C-PCM": -28.1}, {"member": "Sn(OH)₃–OSn(OH)₃", "ωB97M-V": -92.7, "PBE0-D3(BJ)": -76.6, "r²SCAN-D4": -99.0, "LC-ωPBE-D3(BJ)": -83.4, "ωB97M-V in C-PCM": -115.4}, {"member": "Ti(OH)₃–OTi(OH)₃", "ωB97M-V": -15.7, "PBE0-D3(BJ)": -11.3, "r²SCAN-D4": -14.9, "LC-ωPBE-D3(BJ)": -13.6, "ωB97M-V in C-PCM": -27.7}, {"member": "Zr(OH)₃–OZr(OH)₃", "ωB97M-V": -52.3, "PBE0-D3(BJ)": -31.6, "r²SCAN-D4": -48.8, "LC-ωPBE-D3(BJ)": -43.4, "ωB97M-V in C-PCM": -83.6}, {"member": "Hf(OH)₃–OHf(OH)₃", "ωB97M-V": -66.3, "PBE0-D3(BJ)": -44.9, "r²SCAN-D4": -62.1, "LC-ωPBE-D3(BJ)": -57.4, "ωB97M-V in C-PCM": -98.1}], "agreement": {"margin": 4.0, "all methods": {"on_each_member's_sign": {"agree": 4, "disagree": 0, "too_close_to_tell": 2}, "on_each_pair's_order": {"agree": 14, "disagree": 0, "too_close_to_tell": 1}}, "PBE0-D3(BJ) against ωB97M-V": {"on_each_member's_sign": {"agree": 6, "disagree": 0}, "on_each_pair's_order": {"agree": 14, "disagree": 0, "too_close_to_tell": 1}, "mean_difference": 10.8, "mean_absolute_difference_as_percent_of_the_mean_size": 27.0, "mean_absolute_difference_in_changes_between_members_as_percent_of_their_mean_size": 25.3}, "r²SCAN-D4 against ωB97M-V": {"on_each_member's_sign": {"agree": 5, "disagree": 0, "too_close_to_tell": 1}, "on_each_pair's_order": {"agree": 14, "disagree": 0, "too_close_to_tell": 1}, "mean_difference": -1.73, "mean_absolute_difference_as_percent_of_the_mean_size": 11.2, "mean_absolute_difference_in_changes_between_members_as_percent_of_their_mean_size": 13.4}, "LC-ωPBE-D3(BJ) against ωB97M-V": {"on_each_member's_sign": {"agree": 5, "disagree": 0, "too_close_to_tell": 1}, "on_each_pair's_order": {"agree": 15, "disagree": 0}, "mean_difference": 6.9, "mean_absolute_difference_as_percent_of_the_mean_size": 17.0, "mean_absolute_difference_in_changes_between_members_as_percent_of_their_mean_size": 7.5}, "ωB97M-V in C-PCM against ωB97M-V": {"on_each_member's_sign": {"agree": 5, "disagree": 0, "too_close_to_tell": 1}, "on_each_pair's_order": {"agree": 14, "disagree": 0, "too_close_to_tell": 1}, "mean_difference": -20.7, "mean_absolute_difference_as_percent_of_the_mean_size": 50.8, "mean_absolute_difference_in_changes_between_members_as_percent_of_their_mean_size": 25.3}}}]}